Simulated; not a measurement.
{"formula": "Zr9Mo4Si", "space_group": "P6_3/mmc", "property": "orbital make-up of the electronic states", "method": {"name": "r²SCAN, with Löwdin's projections of the states", "program": "our DFT code", "known_error": "In our tests on 61 crystals, our DFT code and VASP agreed within 0.05 eV on a centre and 1 point on a share nine times in ten, but another choice of orbitals often changes a share by 10 to 60% of itself, and typically moves a centre by 0.1 eV, or by 0.3 for an early metal's d and 0.7 for a metal's p."}, "notes": ["Our DFT code projects the states on free atoms' orbitals, made orthogonal by Löwdin's method, and our own script averages over energy, so counts and shares are approximate.", "A shell's centre is the mean energy of the middle 80% of its filled states, over all its element's atoms, and its marks are the means around their 10% and 90% points. Its count includes its share of the bonds, so a formally empty shell has one too.", "Energies are from the Fermi level, and states are counted down to −17 eV. A shell may have gaps between its marks, so its centre is a mean and needn't be a level. Weight in a distant band can pull a mark far out, and the centre too.", "Densities of states are of both spins, and are converged to about 5%, except beside narrow peaks and in dips. Those at the Fermi level are averaged over about 0.1 eV, so beside a steep edge they take in its tail.", "The rest of the states lies in shells that aren't named, such as most elements' outer s, or in no orbital, as between the atoms. Most metals' empty p shells aren't projected on, so their neighbours' counts and shares take in part of that weight."], "structure": {"cell": {"a": 8.726, "c": 8.768}, "sites": [["Zr", "6h", 0.5372, 0.0744, 0.25], ["Zr", "12k", 0.1974, 0.3948, 0.0448], ["Mo", "2a", 0, 0, 0], ["Mo", "6h", 0.8923, 0.7846, 0.25], ["Si", "2c", "1/3", "2/3", 0.25]], "relaxed_in": "r²SCAN", "starting_structure": "a guess, made by putting other elements into another crystal's structure, and relaxing or resizing it with learned potentials"}, "values": {"filled_shells": {"Zr 4d": {"electrons_per_atom": 3.0, "centre_eV": -1.59, "lower_mark_eV": -3.4, "upper_mark_eV": -0.4}, "Mo 4d": {"electrons_per_atom": 5.3, "centre_eV": -2.02, "lower_mark_eV": -3.6, "upper_mark_eV": -0.6}, "Si 3p": {"electrons_per_atom": 3.2, "centre_eV": -2.81, "lower_mark_eV": -4.2, "upper_mark_eV": -1.0}}, "states_at_the_fermi_level_per_eV_per_atom": 0.75, "mean_states_per_eV_per_atom_in_ranges_from_the_fermi_level": {"−1.5 to 0 eV": 1.18, "−0.3 to 0 eV": 0.8, "0 to 0.3 eV": 0.81, "0 to 1.5 eV": 1.11}, "shares_at_the_fermi_level_percent": {"Zr 4d": 57, "Mo 4d": 26, "Si 3p": 3, "the rest": 14}, "states_at_the_fermi_level_per_eV_per_atom_of_its_element": {"Zr 4d": 0.66, "Mo 4d": 0.68, "Si 3p": 0.32}}, "ground_state": {"method": "r²SCAN", "program": "our DFT code", "energy_above_hull_meV_per_atom": 44, "magnetic_order": "none"}, "notes_on_the_results": {"notes": ["Within 1.5 eV of the Fermi level the density of states, per eV and atom and averaged over about 0.1 eV, is highest (1.79) at −1.20 eV. It stays above half of that from −2.18 to −0.23 eV, which reaches beyond those 1.5 eV. Within 1.5 eV of the Fermi level it is lowest (0.72) at −0.10 eV."]}, "run_times": {"this_property": ["Our DFT code, r²SCAN single point with density of states (28 atoms, 100 k-points, 648-point k-mesh for the density of states): 99 s on 16 vCPUs (Intel Xeon)."]}}